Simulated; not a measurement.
{"series": "Covers on the 0.68 nm (111) film of Pt (fcc)", "what_changes": "the element on its upper face, at 7.5 atoms per nm²", "about": "These values are gathered from the members' own records, and the series may have further members that aren't given here. A pair of members is compared in the methods that have both. The methods disagree on it if two put it in opposite orders, each by more than any stated margin, and it's otherwise too close to tell if one is within that margin. Signs are counted likewise. A percentage is null where the mean size is within the margin. Agreement between methods doesn't show that they're right.", "quantities": [{"quantity": "the change in the ballistic conductance along [10-1], in % of the bare film's", "methods_and_checks": ["Plane-wave DFT in VASP, for perfect, free-standing cuts through the crystal, relaxed in PBEsol, and scaled to each other method's lattice. The cover has one atom in every 2 repeats of the bare film, or 7.5 per nm². It's perfectly ordered, so it changes the bands but scatters nothing. Its atoms lie 2.8 Å apart, in rows that are 4.8 Å apart and run at 60° to [10-1] and 30° to [1-21]. PBEsol+SOC has spin–orbit coupling. Sizes are nominal. The ballistic conductance counts the open channels at 300 K, and isn't a resistivity. It hasn't been checked against measurements."], "members": [{"member": "Cl", "note": "Cl atoms this close in their rows probably repel one another, so they bind more weakly than in a sparser cover, and their overlap may be much of the change in conductance.", "PBEsol": -25.0, "r²SCAN": -21.0, "RPBE": -23.0, "PBEsol+SOC": -22.0}, {"member": "F", "PBEsol": -22.0, "r²SCAN": -18.0, "RPBE": -20.0, "PBEsol+SOC": -20.0}, {"member": "H", "PBEsol": -21.0, "r²SCAN": -22.0, "RPBE": -22.0, "PBEsol+SOC": -20.0}, {"member": "N", "note": "In PBEsol the cover is unstable to its molecules at this coverage.", "PBEsol": -51.0, "r²SCAN": -50.0, "RPBE": -51.0, "PBEsol+SOC": -46.0}, {"member": "O", "PBEsol": -49.0, "r²SCAN": -48.0, "RPBE": -48.0, "PBEsol+SOC": -41.0}], "agreement": {"margin": 3.0, "all methods": {"on_each_member's_sign": {"agree": 5, "disagree": 0}, "on_each_pair's_order": {"agree": 6, "disagree": 0, "too_close_to_tell": 4}}, "r²SCAN against PBEsol": {"on_each_member's_sign": {"agree": 5, "disagree": 0}, "on_each_pair's_order": {"agree": 6, "disagree": 0, "too_close_to_tell": 4}, "mean_difference": 1.8, "mean_absolute_difference_as_percent_of_the_mean_size": 6.5, "mean_absolute_difference_in_changes_between_members_as_percent_of_their_mean_size": 14.9}, "RPBE against PBEsol": {"on_each_member's_sign": {"agree": 5, "disagree": 0}, "on_each_pair's_order": {"agree": 6, "disagree": 0, "too_close_to_tell": 4}, "mean_difference": 0.8, "mean_absolute_difference_as_percent_of_the_mean_size": 3.6, "mean_absolute_difference_in_changes_between_members_as_percent_of_their_mean_size": 9.2}, "PBEsol+SOC against PBEsol": {"on_each_member's_sign": {"agree": 5, "disagree": 0}, "on_each_pair's_order": {"agree": 6, "disagree": 0, "too_close_to_tell": 4}, "mean_difference": 3.8, "mean_absolute_difference_as_percent_of_the_mean_size": 11.3, "mean_absolute_difference_in_changes_between_members_as_percent_of_their_mean_size": 19.5}}}, {"quantity": "the change in the ballistic conductance along [1-21], in % of the bare film's", "methods_and_checks": ["Plane-wave DFT in VASP, for perfect, free-standing cuts through the crystal, relaxed in PBEsol, and scaled to each other method's lattice. The cover has one atom in every 2 repeats of the bare film, or 7.5 per nm². It's perfectly ordered, so it changes the bands but scatters nothing. Its atoms lie 2.8 Å apart, in rows that are 4.8 Å apart and run at 60° to [10-1] and 30° to [1-21]. PBEsol+SOC has spin–orbit coupling. Sizes are nominal. The ballistic conductance counts the open channels at 300 K, and isn't a resistivity. It hasn't been checked against measurements."], "members": [{"member": "Cl", "note": "Cl atoms this close in their rows probably repel one another, so they bind more weakly than in a sparser cover, and their overlap may be much of the change in conductance.", "PBEsol": -10.0, "r²SCAN": -8.0, "RPBE": -9.0, "PBEsol+SOC": -9.0}, {"member": "F", "PBEsol": -10.0, "r²SCAN": -8.0, "RPBE": -8.0, "PBEsol+SOC": -10.0}, {"member": "H", "PBEsol": -13.0, "r²SCAN": -13.0, "RPBE": -13.0, "PBEsol+SOC": -11.0}, {"member": "N", "note": "In PBEsol the cover is unstable to its molecules at this coverage.", "PBEsol": -42.0, "r²SCAN": -40.0, "RPBE": -42.0, "PBEsol+SOC": -39.0}, {"member": "O", "PBEsol": -44.0, "r²SCAN": -43.0, "RPBE": -44.0, "PBEsol+SOC": -35.0}], "agreement": {"margin": 3.0, "all methods": {"on_each_member's_sign": {"agree": 5, "disagree": 0}, "on_each_pair's_order": {"agree": 6, "disagree": 0, "too_close_to_tell": 4}}, "r²SCAN against PBEsol": {"on_each_member's_sign": {"agree": 5, "disagree": 0}, "on_each_pair's_order": {"agree": 6, "disagree": 0, "too_close_to_tell": 4}, "mean_difference": 1.4, "mean_absolute_difference_as_percent_of_the_mean_size": 5.9, "mean_absolute_difference_in_changes_between_members_as_percent_of_their_mean_size": 5.0}, "RPBE against PBEsol": {"on_each_member's_sign": {"agree": 5, "disagree": 0}, "on_each_pair's_order": {"agree": 6, "disagree": 0, "too_close_to_tell": 4}, "mean_difference": 0.6, "mean_absolute_difference_as_percent_of_the_mean_size": 2.5, "mean_absolute_difference_in_changes_between_members_as_percent_of_their_mean_size": 5.0}, "PBEsol+SOC against PBEsol": {"on_each_member's_sign": {"agree": 5, "disagree": 0}, "on_each_pair's_order": {"agree": 6, "disagree": 0, "too_close_to_tell": 4}, "mean_difference": 3.0, "mean_absolute_difference_as_percent_of_the_mean_size": 12.6, "mean_absolute_difference_in_changes_between_members_as_percent_of_their_mean_size": 20.0}}}]}